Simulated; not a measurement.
{"formula": "Sr3Lu2O6", "space_group": "I4/mmm", "property": "phonon spectrum", "method": {"name": "harmonic phonons by finite displacements in r²SCAN", "program": "Our DFT code for the forces and phonopy 4.13 for the interpolation, with our own scripts for the force constants and sums", "known_error": "In our tests of r²SCAN, 11 of 136 crystals with a measured structure had an imaginary mode, and in 7 crystals whose lowest mode was at 20i to 73i cm⁻¹, VASP's lay within 9 cm⁻¹ of it."}, "notes": ["The force constants are from frozen waves at 10 distinct wavevectors, on a superlattice that is at least 11 Å across.", "The LO–TO splitting is from Born charges and ε∞ found by perturbation theory in our DFT code with r²SCAN.", "The optical frequencies at Γ are without the shift of the longitudinal modes.", "The zone's boundary is listed only where a wave doubles the cell.", "The dispersion's lines are in the reciprocal axes of the conventional cell, and run from Γ up to the wave that doubles the primitive cell. A point with * is interpolated, which is least sure for the lowest branches, and can make a real mode imaginary. At ζ = 0 the longitudinal modes have their shift for that direction.", "A negative frequency is an imaginary one.", "Wavevectors q are in the reciprocal axes of the conventional cell.", "The remaining notes are on the crystal's structure and ground state.", "The gap in r²SCAN is typically 20 to 30% too narrow, by our tests."], "caution": "Some of these results are doubtful; see the notes after them.", "values": {"has_imaginary_modes": true, "most_imaginary_frequency_cm-1": -130, "most_imaginary_at": "q = (1/2, 1/2, 0)", "highest_frequency_cm-1": 726, "optical_frequencies_at_gamma_cm-1": [-56, -56, -19, -19, 75, 75, 115, 119, 119, 127, 140, 153, 153, 169, 187, 196, 196, 230, 230, 240, 240, 240, 297, 379, 532, 532, 539, 539, 629, 632], "highest_longitudinal_frequency_at_gamma_cm-1": 704, "frequencies_at_zone_boundary_cm-1": {"q = (1/2, 1/2, 0)": [-130, -112, -61, -54, -33, 40, 78, 83, 95, 96, 109, 124, 128, 131, 143, 164, 166, 206, 206, 240, 245, 261, 282, 288, 299, 387, 426, 549, 553, 576, 576, 716, 726], "q = (1/2, 0, 1/2)": [-96, 25, 64, 65, 84, 89, 91, 95, 100, 108, 122, 128, 160, 166, 166, 174, 175, 192, 211, 247, 261, 275, 285, 292, 310, 319, 375, 521, 529, 580, 580, 677, 693], "q = (0, 0, 1)": [-55, -55, -19, -19, 41, 41, 47, 47, 72, 82, 136, 136, 139, 144, 144, 156, 178, 195, 195, 200, 230, 230, 239, 239, 240, 382, 384, 533, 533, 539, 539, 632, 704]}, "dispersion_cm-1": {"(ζ, 0, 0)": {"ζ = 0": [-56, -19, -19, 0, 0, 0, 75, 75, 81, 115, 119, 125, 127, 140, 153, 155, 169, 187, 196, 196, 230, 240, 240, 240, 297, 346, 379, 532, 532, 539, 629, 632, 641], "ζ = 1/2": [-96, 24, 64, 64, 83, 91, 92, 95, 95, 117, 122, 124, 160, 163, 166, 166, 185, 192, 215, 238, 266, 275, 285, 291, 311, 319, 375, 521, 529, 579, 580, 677, 693], "ζ = 7/12*": [-99, 25, 60, 64, 84, 85, 91, 96, 98, 116, 123, 125, 157, 157, 170, 176, 176, 188, 215, 230, 267, 271, 282, 288, 310, 323, 373, 523, 530, 574, 586, 670, 695], "ζ = 1": [-55, -55, -19, -19, 41, 41, 47, 47, 72, 82, 136, 136, 139, 144, 144, 156, 178, 195, 195, 200, 230, 230, 239, 239, 240, 382, 384, 533, 533, 539, 539, 632, 704]}, "(ζ, ζ, 0)": {"ζ = 0": [-56, -19, -19, 0, 0, 0, 75, 75, 81, 115, 119, 125, 127, 140, 153, 155, 169, 187, 196, 196, 230, 240, 240, 240, 297, 346, 379, 532, 532, 539, 629, 632, 641], "ζ = 1/4": [-90, -46, -39, 39, 51, 59, 64, 85, 93, 122, 122, 131, 143, 155, 168, 171, 181, 190, 203, 219, 229, 253, 254, 260, 328, 345, 399, 540, 546, 566, 593, 679, 694], "ζ = 1/2": [-130, -112, -61, -54, -33, 40, 78, 83, 95, 96, 109, 124, 128, 131, 143, 164, 166, 206, 206, 240, 245, 261, 282, 288, 299, 387, 426, 549, 553, 576, 576, 716, 726]}, "(0, 0, ζ)": {"ζ = 0": [-56, -56, -19, -19, 0, 0, 0, 75, 75, 115, 119, 119, 140, 153, 153, 165, 179, 187, 196, 196, 230, 230, 240, 240, 240, 379, 388, 532, 532, 539, 539, 632, 704], "ζ = 1/2": [-55, -55, -19, -19, 21, 21, 40, 65, 65, 105, 127, 127, 140, 150, 150, 160, 176, 196, 196, 196, 230, 230, 239, 239, 240, 380, 386, 532, 532, 539, 539, 632, 704], "ζ = 1": [-55, -55, -19, -19, 41, 41, 47, 47, 72, 82, 136, 136, 139, 144, 144, 156, 178, 195, 195, 200, 230, 230, 239, 239, 240, 382, 384, 533, 533, 539, 539, 632, 704]}}, "density_of_states": {"bin_width_cm-1": 40, "percent_of_modes": [3, 9, 9, 14, 12, 7, 9, 4, 3, 3, 1, 0, 0, 7, 5, 1, 1, 4, 0], "percent_imaginary": 7.6}, "mean_frequency_cm-1": null, "zero_point_energy_meV_per_atom": null, "vibrational_entropy_J_per_K_mol_atoms": null, "isochoric_heat_capacity_J_per_K_mol_atoms": null}, "structure": {"cell": {"a": 4.215, "c": 20.238}, "sites": [["Sr", "2a", 0, 0, 0], ["Sr", "4e", 0, 0, 0.1819], ["Lu", "4e", 0, 0, 0.3996], ["O", "4e", 0, 0, 0.2982], ["O", "8g", 0, 0.5, 0.0806]], "relaxed_in": "r²SCAN", "starting_structure": "a guess, made by putting other elements into a structure that a learned potential had relaxed, and scaling its cell"}, "ground_state": {"method": "r²SCAN", "program": "our DFT code", "energy_above_hull_meV_per_atom": 125, "magnetic_order": "none"}, "notes_on_the_results": {"notes": ["There are imaginary modes at 10 of the 10 wavevectors that were calculated. The lowest calculated mode is 130i cm⁻¹ at q = (1/2, 1/2, 0). It has 84% of its kinetic energy on O and 14% on Sr. O moves furthest. So the crystal would distort at 0 K, unless zero-point motion prevents it. Heat can make such a structure stable, which harmonic phonons can't show.", "The sums over the modes don't count as values, since they need every mode to be real. With every imaginary mode, which is 7.6% of all, taken as a real one of the same size, the sums over the zone give a mean frequency of 244 cm⁻¹, a zero-point energy of 45.5 meV per atom, and at 298 K an entropy of 31.2 and a heat capacity of 21.4 J/(K·mol of atoms). The lowest gap in the spectrum runs from 426 to 521 cm⁻¹."]}, "run_times": {"this_property": ["Our DFT code, r²SCAN single point (11 atoms, 256 k-points): 11 s on 4 vCPUs (AMD EPYC).", "Our DFT code, r²SCAN single point, 68 runs: from 14 s (11 atoms, 256 k-points) to 3.3 min (44 atoms, 64 k-points) on 16 vCPUs, summing to 50 min.", "Our DFT code, r²SCAN DFPT permittivity and Born charges with their ground state (11 atoms, 64 k-points, further k-points of its own for the field's response): 35 s on 4 vCPUs (AMD EPYC).", "phonopy, phonon spectrum and thermal properties from given force constants (11 atoms): 9 s on 4 vCPUs (Intel Xeon).", "phonopy, phonon density of states from given force constants (11 atoms): 4 s on 4 vCPUs (Intel Xeon).", "phonopy, phonon dispersion from given force constants (11 atoms): 2 s on 4 vCPUs (Intel Xeon).", "Together these used 14 vCPU-hours."]}}